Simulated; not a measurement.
{"reaction": "SiH3N(CH3)2 + H → SiH3N(CH2)(CH3) + H2", "what": "Abstraction in the gas: H takes H from C.", "about": "One reaction of two uncharged molecules in the gas. The first is a precursor for atomic layer or chemical vapour deposition, a fragment of one or the product of its earlier exchanges, and the other a co-reactant, etchant, by-product or radical that it may meet. Such reactions run where doses overlap, and are only analogues of those on a surface. The reaction was listed by rule, so the same pair may react faster in another way, and its molecules may never have been made. Each is taken as a monomer, though some, such as BH3 and many of Al's, dimerise. Formulas show which atoms are joined, and no multiple bonds.", "method": {"program": "PySCF 2.15.1, in Gaussian basis sets with density fitting. Elements beyond Kr have scalar-relativistic core potentials, and lighter ones no relativity.", "search": "The learned potential OrbMol-v2 searched each molecule's shapes, conformers and spins. It sought the path from random guesses with the bonds half made, and by drawing the free molecules together, and followed each saddle down on both sides. Isomers of one complex are taken to interconvert freely.", "structures": "The lowest few forms of each molecule and the lowest path's saddles were relaxed in ωB97X-D3(BJ), in def2-TZVP with def2-SVP on C and H. So were that path's intermediates, and the reactants' complex and the deepest one where the potential binds them by over 34 kJ/mol, in one whole spin. That functional also gave the harmonic vibrations (by finite differences), the dipoles, the Mayer bond orders and the Hirshfeld charges, whose free atoms are spherical, spin-restricted Hartree–Fock ones.", "energies": "Single points on those structures in def2-TZVPD, with no counterpoise correction. ωB97M-V is the main method, and each molecule has the spin that is lowest in it. Open shells are unrestricted, and so is a singlet saddle, pair's complex or molecule with a partly filled d shell, where ωB97X-D3(BJ) finds that lower. Those states were tested for stability only in that functional, from which the others start. The d⁰ molecules of Cr, Ru and Os were tested too, unless a doubt says otherwise, but are taken as open shells only where all four functionals prefer that by 8 kJ/mol or more, since exact exchange favours it. Other singlet molecules are restricted and untested. r²SCAN has no exact exchange, and usually puts barriers too low. Spin–orbit coupling is left out, but for the levels of free O, OH and halogen atoms, which are from separate first-order PBE0 runs in our DFT code.", "CCSD(T)": "On restricted Hartree–Fock orbitals with a frozen core, in def2-TZVPP, plus MP2's change on going to def2-QZVPP. It isn't extrapolated to a complete basis. Transition metals' outer s and p shells, and the d shells of Ga to Br and In to I, are correlated in these valence bases with no counterpoise correction, which overbinds their saddles and complexes (by up to 26 kJ/mol, or 39%, in a few tests in MP2).", "thermal_terms": "Ideal gases at 1 bar, of rigid rotors with unscaled harmonic vibrations, each in one conformer. The entropy of modes under about 100 cm⁻¹ is damped by Grimme's formula. All the methods share these terms.", "rates": "Transition-state theory from the free reactants over each saddle, with Eckart's tunnelling. That is in series with their meeting, as hard spheres 5 Å across, and with the products' parting, by detailed balance with such a meeting (or for a single product, with its falling apart at kT/h). They're forward rates, in the limit of high pressure, with any complex in a steady state. An error of 10 kJ/mol changes one eightfold at 300 °C. The shared entropies' error can be tenfold too, and isn't in the spread."}, "known_errors": ["Against measurements on small molecules, ωB97M-V missed three of our five marks. Its reaction enthalpies are off by 7 kJ/mol on average (8%) in 27 cases with no transition metal, which passed, and by 20 (24%) in 14 with one, which missed. Its 16 rates of abstraction are off threefold on average, which passed. Its 12 other rates are off twentyfold, and their changes between like cases by 106%, which missed. The worst are its only two of transition metals: Ti(NMe2)4 with NH3 is ten million times too slow, for no known reason, and Fe(CO)4 with H2, which changes spin, 20,000 times too fast. Its 20 activation energies are off by 7 kJ/mol (42%), which missed. In that order CCSD(T), which lacks that Ti case, is off by 6%, 16%, elevenfold, eightfold and 21%. Four more cases have no calculated rate. Nearly all the rates are of silanes and germanes, and none is of Mo, W, Ru, Rh or Ir, nor of an exchange between centres, a silylation, an addition to an oxo or a transfer of O.", "In 47 random cases with a rate, most of them small, a separate search from other random starts gave one over ten times higher in 1 (2%), by 300,000 times, and over ten times lower in 2.", "DFT refines only the potential's lowest saddle for a stage, unless that fails. "], "molecules": {"SiH3N(CH3)2": {"spin": "singlet", "reacting_bonds": ["C–H 1.11 Å, order 0.96"], "charges_e": ["C -0.06"], "dipole_D": 1.06, "symmetry_number": 1}, "H": {"spin": "doublet", "dipole_D": 0.0, "symmetry_number": 1}, "SiH3N(CH2)(CH3)": {"spin": "doublet", "dipole_D": 0.97, "symmetry_number": 1}, "H2": {"spin": "singlet", "reacting_bonds": ["H–H 0.76 Å, order 1.00"], "dipole_D": 0.0, "symmetry_number": 2}}, "reaction_enthalpy_at_298_K_kJ_mol": {"ωB97M-V": -49.9, "PW6B95-D3(BJ)": -54.6, "PBE0-D3(BJ)": -46.3, "r²SCAN-D4": -63.9, "CCSD(T)": -51.3, "range": "17.6 kJ/mol, 33% of their mean size", "signs": "agree"}, "of_which_zero_point_kJ_mol": -10.2, "reaction_entropy_at_298_K_J_mol_K": 27.9, "ωB97M-V_reaction_free_energy_at_1_bar_kJ_mol": {"100 °C": -60.3, "200 °C": -63.4, "300 °C": -66.7, "400 °C": -70.0}, "paths": [{"whole_spin": "doublet", "tries": 276, "path": "The lowest found. A lower one may exist.", "stages": [{"saddle_between": "the reactants' complex and the products' complex, by descents in DFT", "imaginary_mode_cm-1": "1278i", "enthalpy_over_the_free_reactants_at_298_K_kJ_mol": {"ωB97M-V": 14.3, "PW6B95-D3(BJ)": 4.0, "PBE0-D3(BJ)": -0.1, "r²SCAN-D4": -17.1, "CCSD(T)": 17.3, "range": "34.4 kJ/mol, 326% of their mean size", "signs": "differ"}, "of_which_zero_point_kJ_mol": -6.1, "entropy_at_298_K_J_mol_K": -91.2, "parting": ["C–H 1.29 Å, order 0.58"], "forming": ["H–H 1.03 Å, order 0.40"], "charge_on_the_first_reactants_atoms_e": 0.07, "spin_on_them": 0.52, "structure_Å": "C 0.00 0.00 0.00; H 0.92 0.60 -0.13; H -0.16 -0.28 1.05; H 0.28 -1.11 -0.58; N -1.14 0.59 -0.59; C -0.94 1.08 -1.95; H -0.68 0.27 -2.65; H -1.85 1.58 -2.31; H -0.11 1.82 -1.97; Si -2.73 0.13 -0.09; H -2.71 -0.02 1.39; H -3.20 -1.16 -0.68; H -3.67 1.19 -0.51; H 0.45 -2.00 -1.09"}]}], "rates": {"°C": [100, 200, 300, 400], "log10_rate_constant_cm3_per_molecule_and_s": {"ωB97M-V": [-12.7, -12.3, -12.0, -11.7], "PW6B95-D3(BJ)": [-11.4, -11.2, -11.1, -10.9], "PBE0-D3(BJ)": [-11.0, -10.9, -10.8, -10.7], "r²SCAN-D4": [-9.0, -9.2, -9.4, -9.5], "CCSD(T)": [-13.2, -12.6, -12.2, -11.9], "range": [4.2, 3.4, 2.8, 2.4]}, "ωB97M-V_log10_chance_per_collision": [-4.1, -3.7, -3.4, -3.2], "ωB97M-V_limited_at_300_°C_by": "a saddle", "ωB97M-V_tunnelling_factor_at_the_highest_saddle": [2.7, 1.9, 1.5, 1.4]}, "run_times": ["search over shapes, conformers and spins, with the learned potential OrbMol-v2, 3 runs (2 to 13 atoms): 12 to 25 s each on 4 vCPUs (AMD EPYC, Intel Xeon).", "ωB97X-D3(BJ) relaxations and vibrations, and single points in four functionals, in PySCF, 4 runs (1 to 13 atoms): 3 to 505 s each on 4 vCPUs (AMD EPYC).", "search for a reaction's path, with the learned potential OrbMol-v2, 2 runs (14 atoms): 216 to 341 s each on 16 vCPUs (AMD EPYC).", "ωB97X-D3(BJ) saddle search and vibrations, and single points in four functionals, in PySCF (14 atoms): 1,026 s on 4 vCPUs (AMD EPYC).", "CCSD(T) in a triple-zeta basis, and MP2 in that and a quadruple-zeta one, in PySCF (14 atoms): 1,949 s on 16 vCPUs (Intel Xeon).", "CCSD(T) in a triple-zeta basis, and MP2 in that and a quadruple-zeta one, in PySCF, 2 runs (12 to 13 atoms): 349 to 1,474 s each on 8 vCPUs (AMD EPYC).", "CCSD(T) in a triple-zeta basis, and MP2 in that and a quadruple-zeta one, in PySCF, 2 runs (1 to 2 atoms): 2 to 4 s each on 4 vCPUs (AMD EPYC)."]}